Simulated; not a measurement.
{"material": "amorphous Si₆₆Y₂₆Ti₈ oxide", "family": "silicate, aluminate and oxynitride glasses", "design": {"Al": 0, "Mg": 0, "Sr": 0, "La": 0, "Y": 26, "Sc": 0, "Ta": 0, "Ti": 8, "nitrogen": 0}, "nominal_atomic_percent": {"Si": 23.0, "Y": 9.06, "Ti": 2.79, "O": 65.16}, "method": "One small cell of this glass, which a learned potential quenched from the melt. r²SCAN in the DFT code relaxed the atoms without spin, in a cell whose volume the potential had set, and HSE06 was run on the result. A gap lies between a cell's highest filled and lowest empty levels at Γ, so tail and defect states count. The formation energy is from the elements' crystals and O₂ and N₂ molecules, with no correction. The quench is many orders of magnitude faster than any real melt's, and the glass has no hydrogen or pores, so a deposited film may be denser or lighter. This composition may crystallise or unmix when it is really melted.", "check_against_measurements": "None of these values has been checked against measurements.", "atoms_in_the_cell": {"O": 54, "Si": 19, "Ti": 2, "Y": 8}, "shows_crystalline_order": false, "formation_energy_ev_per_atom": -3.156, "r2scan_gap_ev": 3.923, "hse06_gap_ev": 5.32, "relaxation": {"converged": true, "steps": 7, "energy_change_ev": -0.107, "largest_force_left_ev_per_angstrom": 0.056}, "structure_from_the_learned_potential": {"cubic_cell_side_angstrom": 10.62, "positions_angstrom": {"O": [[7.053, 8.791, 7.663], [7.546, 9.172, 4.567], [10.456, 6.038, 1.534], [3.422, 3.541, 4.828], [3.162, 8.561, 6.308], [8.707, 1.536, 3.746], [6.638, 0.671, 7.678], [2.617, 0.398, 6.273], [5.224, 6.733, 0.634], [4.842, 7.059, 7.818], [6.38, 9.839, 10.01], [9.457, 8.734, 8.761], [0.383, 4.009, 3.135], [4.515, 9.912, 8.122], [6.482, 1.797, 1.015], [10.134, 10.046, 3.896], [7.335, 2.705, 9.183], [5.018, 10.273, 1.81], [2.279, 6.732, 8.03], [8.501, 4.426, 2.469], [2.868, 2.447, 7.898], [8.301, 2.175, 6.569], [0.25, 2.554, 8.645], [3.582, 4.705, 9.22], [9.037, 8.001, 2.542], [8.94, 0.688, 8.796], [3.484, 6.064, 5.707], [10.252, 0.464, 1.568], [5.005, 10.56, 5.648], [10.266, 3.588, 0.552], [10.386, 5.203, 5.69], [0.486, 8.585, 1.178], [5.862, 1.327, 3.588], [0.316, 10.551, 7.272], [6.708, 7.269, 2.859], [0.696, 2.347, 5.712], [2.64, 6.649, 0.06], [2.909, 10.285, 3.576], [4.744, 2.394, 9.782], [3.513, 8.235, 1.947], [0.956, 4.988, 9.415], [2.158, 2.896, 10.404], [8.633, 6.594, 7.365], [7.699, 10.427, 2.164], [0.97, 7.364, 3.537], [2.331, 10.462, 1.088], [3.528, 5.643, 2.449], [0.551, 10.35, 9.853], [6.011, 4.574, 4.364], [8.495, 6.692, 4.783], [5.497, 4.31, 7.22], [10.574, 7.846, 6.107], [7.485, 7.125, 9.663], [6.215, 4.28, 0.246]], "Si": [[10.015, 4.492, 1.906], [10.12, 10.212, 8.643], [7.902, 1.676, 8.06], [3.865, 10.021, 6.649], [3.715, 6.765, 1.296], [2.326, 5.808, 9.353], [6.125, 9.911, 8.445], [8.189, 7.809, 8.353], [9.249, 0.282, 2.862], [3.425, 9.819, 2.116], [10.588, 7.498, 2.265], [3.488, 7.087, 6.995], [7.935, 7.836, 3.793], [0.671, 3.455, 9.924], [9.604, 6.588, 6.011], [6.221, 2.752, 10.38], [3.359, 3.04, 9.297], [6.272, 0.693, 2.156], [0.746, 10.142, 0.814]], "Ti": [[4.769, 4.58, 5.624], [1.23, 1.702, 7.237]], "Y": [[7.156, 0.476, 5.294], [1.947, 5.33, 4.034], [6.804, 8.358, 0.839], [6.41, 5.133, 2.348], [9.559, 3.306, 4.85], [5.841, 5.606, 9.011], [1.033, 9.337, 5.161], [3.769, 1.427, 4.525]]}}, "structure_relaxed_by_dft": {"cubic_cell_side_angstrom": 10.62, "positions_angstrom": {"O": [[7.08, 8.797, 7.657], [7.558, 9.131, 4.575], [10.506, 6.03, 1.542], [3.477, 3.564, 4.811], [3.155, 8.563, 6.318], [8.721, 1.541, 3.754], [6.623, 0.663, 7.662], [2.624, 0.398, 6.312], [5.235, 6.765, 0.627], [4.852, 7.03, 7.788], [6.404, 9.835, 10.003], [9.481, 8.727, 8.747], [0.367, 4.013, 3.158], [4.532, 9.865, 8.13], [6.452, 1.821, 1.04], [10.131, 10.037, 3.865], [7.313, 2.682, 9.186], [4.995, 10.3, 1.8], [2.273, 6.729, 8.025], [8.503, 4.455, 2.446], [2.838, 2.486, 7.882], [8.323, 2.155, 6.587], [0.225, 2.581, 8.633], [3.58, 4.717, 9.231], [9.041, 7.968, 2.54], [8.899, 0.655, 8.826], [3.462, 6.084, 5.694], [10.229, 0.468, 1.543], [4.991, 10.56, 5.655], [10.273, 3.574, 0.571], [10.398, 5.189, 5.726], [0.493, 8.594, 1.185], [5.85, 1.331, 3.604], [0.271, 10.594, 7.267], [6.718, 7.235, 2.854], [0.742, 2.363, 5.727], [2.646, 6.661, 0.066], [2.891, 10.31, 3.562], [4.725, 2.378, 9.768], [3.494, 8.246, 1.956], [0.945, 4.998, 9.43], [2.14, 2.892, 10.394], [8.634, 6.59, 7.361], [7.677, 10.435, 2.172], [0.971, 7.361, 3.541], [2.316, 10.479, 1.08], [3.559, 5.656, 2.431], [0.555, 10.37, 9.841], [6.061, 4.597, 4.396], [8.521, 6.656, 4.775], [5.508, 4.293, 7.197], [10.568, 7.848, 6.111], [7.502, 7.131, 9.651], [6.181, 4.281, 0.231]], "Si": [[10.025, 4.501, 1.913], [10.108, 10.217, 8.64], [7.888, 1.654, 8.064], [3.865, 10.01, 6.671], [3.727, 6.787, 1.287], [2.319, 5.82, 9.357], [6.141, 9.897, 8.446], [8.209, 7.809, 8.341], [9.245, 0.296, 2.851], [3.41, 9.835, 2.105], [10.599, 7.494, 2.26], [3.483, 7.085, 6.994], [7.939, 7.793, 3.794], [0.659, 3.464, 9.928], [9.615, 6.576, 6.008], [6.192, 2.749, 10.375], [3.342, 3.054, 9.293], [6.251, 0.696, 2.169], [0.738, 10.148, 0.805]], "Ti": [[4.794, 4.626, 5.621], [1.217, 1.71, 7.26]], "Y": [[7.158, 0.436, 5.29], [1.978, 5.325, 4.026], [6.84, 8.339, 0.824], [6.395, 5.111, 2.365], [9.569, 3.317, 4.891], [5.853, 5.592, 8.983], [1.03, 9.312, 5.126], [3.734, 1.425, 4.568]]}}, "run_times": ["a learned potential's quench at 7 K/ps in LAMMPS, 4 melts to a run, 4 runs (399 atoms): 3,564 to 4,751 s each on 4 vCPUs (AMD EPYC).", "a learned potential's quench of 6 small cells in LAMMPS (80 atoms): 233 s on 4 vCPUs (AMD EPYC).", "r²SCAN relaxation, 6 runs (78 to 83 atoms): 28 to 97 s each on 16 vCPUs (AMD EPYC, Intel Xeon).", "r²SCAN single point, 6 runs (78 to 83 atoms): 6 to 13 s each on 16 vCPUs (AMD EPYC, Intel Xeon).", "HSE06 single point, 6 runs (78 to 83 atoms): 13 to 38 s each on 16 vCPUs (AMD EPYC, Intel Xeon)."]}